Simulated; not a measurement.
{"series": "Adsorption of single atoms on Ge(100)-(2×1), with one SH and one H on each dimer, and every SH on the same side of the row", "what_changes": "the element", "about": "These values are gathered from the members' own records, and the series may have further members that aren't given here. A pair of members is compared in the methods that have both. The methods disagree on it if two put it in opposite orders, each by more than any stated margin, and it's otherwise too close to tell if one is within that margin. Signs are counted likewise. A percentage is null where the mean size is within the margin. Agreement between methods doesn't show that they're right.", "quantities": [{"quantity": "adsorption energy, in eV", "methods_and_checks": ["Plane-wave PAW DFT, with one adsorbate in a periodic slab's cell. A learned potential proposed the poses, r²SCAN+rVV10 relaxed the best, and the other functionals took its lowest structure, which they relaxed again on metals and left as it was elsewhere, so another form may be lower in them. Each value is for the lowest structure found in which the adsorbate stays whole, counted from the clean slab and the free adsorbate, and is negative for binding. A member that reacted in every start, or in effect in its lowest structure, is missing. Reactions weren't searched for and no barrier was calculated, so a member with no remark on a lower product may be only metastable too. Members can also differ in their cell, as each one's coverage shows, and unlike surfaces in their slab's thickness and in how fully they're ended."], "members": [{"member": "H", "note": "0.8 per nm²; H bonded to the surface's Ge at 1.54 Å, with 1 Ge–Ge bond of the slab opened, reaching below the outermost atoms; its class is unchecked against measurements", "r²SCAN+rVV10": -1.53, "rev-vdW-DF2": -1.63, "RPBE-D3": -1.56, "HSE06-D3": -1.46, "ωB97M-V": -1.56}, {"member": "N", "note": "0.8 per nm²; N bonded to the surface's Ge at 1.81 Å, with 1 Ge–Ge bond of the slab opened, reaching below the outermost atoms; the search also met a lower product of a reaction, at -4.50 eV in r²SCAN+rVV10; its class is unchecked against measurements", "r²SCAN+rVV10": -3.34, "rev-vdW-DF2": -3.65, "RPBE-D3": -3.46, "HSE06-D3": -3.25, "ωB97M-V": -3.13}, {"member": "O", "note": "0.8 per nm²; O bonded to the surface's Ge at 1.79 Å, with 1 Ge–Ge bond of the slab opened, reaching below the outermost atoms; its class is unchecked against measurements", "r²SCAN+rVV10": -5.42, "rev-vdW-DF2": -5.54, "RPBE-D3": -5.16, "HSE06-D3": -5.2, "ωB97M-V": -5.42}, {"member": "F", "note": "0.8 per nm²; F bonded to the surface's Ge at 1.79 Å, hydrogen-bonded, with 1 Ge–Ge bond of the slab opened, reaching below the outermost atoms; its class is unchecked against measurements", "r²SCAN+rVV10": -3.44, "rev-vdW-DF2": -3.61, "RPBE-D3": -3.34, "HSE06-D3": -3.21, "ωB97M-V": -3.36}, {"member": "Cl", "note": "0.8 per nm²; Cl partly bonded to the surface's Ge at 2.87 Å, hydrogen-bonded, reaching below the outermost atoms; this state may have a partly filled band, so its energy may depend more than usual on the coverage; its class is unchecked against measurements; its own record has a doubt", "r²SCAN+rVV10": -1.89, "rev-vdW-DF2": -2.14, "RPBE-D3": -1.92, "HSE06-D3": -1.63}], "agreement": {"margin": 0.05, "all methods": {"on_each_member's_sign": {"agree": 5, "disagree": 0}, "on_each_pair's_order": {"agree": 9, "disagree": 1}}, "rev-vdW-DF2 against r²SCAN+rVV10": {"on_each_member's_sign": {"agree": 5, "disagree": 0}, "on_each_pair's_order": {"agree": 9, "disagree": 0, "too_close_to_tell": 1}, "mean_difference": -0.19, "mean_absolute_difference_as_percent_of_the_mean_size": 6.1, "mean_absolute_difference_in_changes_between_members_as_percent_of_their_mean_size": 5.9}, "RPBE-D3 against r²SCAN+rVV10": {"on_each_member's_sign": {"agree": 5, "disagree": 0}, "on_each_pair's_order": {"agree": 9, "disagree": 1}, "mean_difference": 0.036, "mean_absolute_difference_as_percent_of_the_mean_size": 3.5, "mean_absolute_difference_in_changes_between_members_as_percent_of_their_mean_size": 9.5}, "HSE06-D3 against r²SCAN+rVV10": {"on_each_member's_sign": {"agree": 5, "disagree": 0}, "on_each_pair's_order": {"agree": 9, "disagree": 0, "too_close_to_tell": 1}, "mean_difference": 0.174, "mean_absolute_difference_as_percent_of_the_mean_size": 5.6, "mean_absolute_difference_in_changes_between_members_as_percent_of_their_mean_size": 5.6}, "ωB97M-V against r²SCAN+rVV10": {"on_each_member's_sign": {"agree": 4, "disagree": 0}, "on_each_pair's_order": {"agree": 6, "disagree": 0}, "mean_difference": 0.065, "mean_absolute_difference_as_percent_of_the_mean_size": 2.3, "mean_absolute_difference_in_changes_between_members_as_percent_of_their_mean_size": 6.8}}}]}